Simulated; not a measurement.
{"material": "Pm-3m BaSnO₃(110) on F-43m BP(110)", "family": "junctions of semiconductors and insulators", "design": {"substrate": "BP", "film": "BaSnO3", "fit": 1}, "method": "One abrupt interface between two stoichiometric slabs in vacuum, at 0 K, with the film strained to the substrate. Indices are on the axes of each space group's standard setting. Each crystal was relaxed beforehand in r²SCAN+rVV10 in VASP. The learned potential PET-MAD ranked its faces and endings, and with D3 chose the arrangement, and but for magnetic metals and some other magnets set the film's thinning and inner displacements and each slab's far face, which DFT holds as they are. r²SCAN+rVV10 in our DFT code (PAW, 480 eV, dipole correction) relaxed up to 6 Å on each side of the interface, and the same atoms of each slab alone, for up to three pairs of endings. The values are those of the pair with the highest work of separation less the cost of its two cuts, which is the potential's less what the bare slabs gain in DFT. Band edges are those of the unstrained bulk crystals in HSE06, plus any spin–orbit shift from r²SCAN in VASP, lined up by the atoms' potentials in each slab's middle, and followed to the interface along any field there.", "check_against_measurements": {"summary": "The valence offsets were compared with published measurements on 103 pairs, whatever face was measured, and the conduction offsets on 40, many of them derived from measured gaps. They were 0.91 and 0.93 eV off (root mean square). Half of the valence offsets were within 0.38 eV, but 19 missed by over 1 eV, and the worst by 3.9 eV. Sorted afterwards, those with a face that is said to be made neutral by a partly filled plane, or with a warning of a field, did no better than predicting no change, and those with a gap of over 6 eV were about 1.2 eV off. The work and the dipole are unchecked. About a fifth of the library was added after this comparison: most of its magnets, ordered alloys and semimetals, every crystal of over 24 atoms, and those with Pr, Nd or a noble gas.", "properties": {"valence offset": {"bar": "missed, with a mean error in a change of 0.92 eV, against a bar of 0.35 and 1.76 for predicting no change", "least_change_taken_as_resolved": "0.95 eV"}, "conduction offset": {"bar": "missed, with a mean error in a change of 0.70 eV, against a bar of 0.35 and 1.42 for predicting no change", "least_change_taken_as_resolved": "0.95 eV"}}}, "known_limit": "Our DFT code often warns that a k-mesh, which is shifted off Γ, lacks the crystal's symmetry. For 107 bulk crystals with that warning, the HSE06 gaps were within 0.1 eV of VASP's. Its effect on the slabs is untested.", "warnings": ["Nothing tests how far the two crystals would react in time, or whether this interface could be grown. Other faces, endings or oxygen contents can give very different values."], "caution": "Some of these results are doubtful; see the notes after them.", "substrate": {"formula": "BP", "space_group": "F-43m", "lattice_lengths_A": [4.527, 4.527, 4.527], "face": "(110)", "cells_in_the_ending": 1, "outer_planes_before_relaxing": "BP, BP at 1.6 Å", "on_the_relaxed_bare_face": "each element's outermost atom lies at a depth of 0.0 Å for P and 0.5 Å for B", "hse06_gap_eV": 1.95, "r2scan_rvv10_gap_without_spin_orbit_coupling_eV": 1.38, "spin_orbit_coupling_included": false, "bare_ionisation_energy_eV": 6.09, "bare_electron_affinity_eV": 4.14}, "film": {"formula": "BaSnO3", "space_group": "Pm-3m", "lattice_lengths_A": [4.123, 4.123, 4.123], "face": "(110)", "cells_in_the_ending": 1, "outer_planes_before_relaxing": "O, BaSnO at 1.5 Å, O₂ at 2.9 Å (the cut goes through a plane of O₂, and leaves it partly filled, with O)", "on_the_relaxed_bare_face": "each element's outermost atom lies at a depth of 0.0 Å for O, 0.5 Å for Ba and 1.3 Å for Sn", "note": "The lattice lengths are the unstrained crystal's, and the bare levels the strained film's.", "hse06_gap_eV": 2.58, "r2scan_rvv10_gap_without_spin_orbit_coupling_eV": 1.63, "spin_orbit_coupling_included": true, "bare_ionisation_energy_eV": 7.15, "bare_electron_affinity_eV": 4.57}, "fit": "2 cells of BaSnO₃(110) on 3 of BP(110), with [1-10] along [1-1-2], in 43.5 Å² and 154 atoms; the film is strained by −4.9% and −4.9% in the plane and +3.4% along its normal", "values": {"valence_offset_eV": -2.53, "conduction_offset_eV": -1.9, "work_of_separation_J_per_m2": 2.32, "shortest_distance_across_A": 1.44, "interface_dipole_eV": -1.46, "alignment": "staggered (type II), with the lower conduction edge in BaSnO₃ and the higher valence edge in BP"}, "standard_errors": {"valence_offset_eV": 0.2, "conduction_offset_eV": 0.2, "interface_dipole_eV": 0.2}, "definitions": {"valence_offset_eV": "The film's valence edge less the substrate's.", "conduction_offset_eV": "The film's conduction edge less the substrate's.", "work_of_separation_J_per_m2": "The energy to part the interface into two relaxed slabs, with the film still strained.", "shortest_distance_across_A": "The shortest distance between an atom of the substrate and one of the film.", "interface_dipole_eV": "How far joining raises the film's levels against the substrate's, from where a common vacuum level puts them.", "standard_errors": "Rough allowances for tied endings, a field in a slab, charge in r²SCAN's bands or a semimetal's gap on the k-mesh. They aren't statistical, and leave out the method's own error."}, "search": ["the learned potential PET-MAD, with D3's dispersion, relaxed 32 placings, and has a work of separation of 2.46 J/m² for this one", "BP ends, before relaxing and in one cell of its face, in BP, BP at 1.6 Å", "BaSnO₃ ends, before relaxing and in one cell of its face, in O, BaSnO at 1.5 Å, O₂ at 2.9 Å (the cut goes through a plane of O₂, and leaves it partly filled, with O)"], "other_endings": [], "bonding": "shortest distance across 1.44 Å (O–B, the film's atom first); contacts within 1.17 times their covalent radii and 0.7 Å of both atoms' shortest: O–B 4.6 per nm² at 1.44 Å, Sn–P 4.6 per nm² at 2.75 Å, Ba–P 4.6 per nm² at 2.95–3.34 Å", "structure": {"cell_A": [[3.201, 4.527, 0.0], [-6.402, 4.527, 0.0], [0.0, 0.0, 56.0]], "symbols": "B P B P B P B P B P B P B P B P B P B P B P B P B P B P B P B P B P B P B P B P B P B P B P B P B P B P B P B P B P B P B P B P B P B P B P B P B P B P B P B P B P B P O Ba Sn O O O Ba Sn O O O Ba Sn O O O Ba Sn O O O Ba Sn O O O Ba Sn O O O Ba Sn O O O Ba Sn O O O Ba Sn O O O Ba Sn O O O Ba Sn O O O Ba Sn O O O Ba Sn O O O Ba Sn O O", "substrate_atoms": 84, "positions_from_the_learned_potential_A": [[-1.6, 6.56, 7.03], [-3.2, 5.61, 6.56], [-3.2, 4.53, 8.28], [-4.8, 3.43, 8.3], [-1.6, 6.79, 9.91], [-3.2, 5.66, 9.9], [-3.2, 4.53, 11.5], [-1.6, 7.92, 11.5], [-1.6, 6.79, 13.1], [-3.2, 5.66, 13.1], [-3.2, 4.53, 14.7], [-4.8, 3.4, 14.7], [-1.6, 6.79, 16.31], [-3.2, 5.66, 16.31], [-3.2, 4.53, 17.91], [-4.8, 3.4, 17.91], [-1.6, 6.79, 19.51], [-3.2, 5.66, 19.51], [-3.2, 4.53, 21.11], [-4.8, 3.4, 21.11], [-1.61, 6.79, 22.71], [-3.2, 5.65, 22.71], [-3.2, 4.51, 24.31], [-1.61, 7.91, 24.32], [-1.62, 6.74, 25.92], [-3.21, 5.62, 25.9], [-3.32, 4.59, 27.59], [-1.64, 7.87, 27.54], [-4.8, 6.56, 7.03], [0.0, 1.09, 6.56], [0.0, 0.0, 8.28], [1.6, 3.43, 8.3], [-4.8, 6.79, 9.91], [0.0, 1.13, 9.9], [0.0, 0.0, 11.5], [1.6, 3.4, 11.5], [1.6, 2.26, 13.1], [-0.0, 1.13, 13.1], [0.0, 0.0, 14.7], [1.6, 3.4, 14.7], [1.6, 2.26, 16.31], [-0.0, 1.13, 16.31], [0.0, 0.0, 17.91], [1.6, 3.4, 17.91], [1.6, 2.26, 19.51], [-0.0, 1.13, 19.51], [0.0, 0.0, 21.11], [1.6, 3.4, 21.11], [-4.8, 6.79, 22.68], [0.0, 1.14, 22.7], [3.19, 4.53, 24.29], [1.6, 3.39, 24.25], [-4.78, 6.76, 25.8], [-0.01, 1.19, 25.89], [-3.2, 8.86, 27.16], [1.61, 3.41, 27.27], [-1.6, 2.03, 7.03], [0.0, 5.61, 6.56], [0.0, 4.53, 8.28], [-1.6, 3.43, 8.3], [-1.6, 2.26, 9.91], [0.0, 5.66, 9.9], [-0.0, 4.53, 11.5], [-1.6, 3.4, 11.5], [-1.6, 2.26, 13.1], [-0.0, 5.66, 13.1], [-0.0, 4.53, 14.7], [-1.6, 3.4, 14.7], [-1.6, 2.26, 16.31], [-0.0, 5.66, 16.31], [-0.0, 4.53, 17.91], [-1.6, 3.4, 17.91], [-1.6, 2.26, 19.51], [-0.0, 5.66, 19.51], [-0.0, 4.53, 21.11], [-1.6, 3.4, 21.11], [-1.6, 2.27, 22.72], [-0.0, 5.66, 22.72], [0.01, 4.54, 24.33], [-1.59, 3.41, 24.33], [-1.61, 2.32, 25.98], [0.01, 5.69, 25.93], [0.09, 4.58, 27.56], [-1.58, 3.46, 27.63], [-0.77, 3.23, 49.44], [1.5, 3.05, 48.4], [-1.6, 2.06, 48.13], [-0.23, 0.61, 48.4], [0.72, 5.35, 46.78], [-0.89, 3.06, 46.55], [-0.05, 0.87, 45.12], [-0.03, 4.28, 45.19], [1.57, 3.14, 45.16], [-0.83, 3.15, 43.66], [0.77, 5.41, 43.66], [1.57, 3.15, 42.16], [-1.63, 2.01, 42.16], [-0.03, 0.88, 42.16], [0.77, 5.41, 40.65], [-0.83, 3.15, 40.65], [-0.03, 0.88, 39.14], [-0.03, 4.28, 39.14], [1.57, 3.15, 39.14], [-0.83, 3.15, 37.64], [0.77, 5.41, 37.64], [1.57, 3.15, 36.13], [-1.63, 2.01, 36.13], [-0.03, 0.88, 36.13], [0.77, 5.41, 34.62], [-0.83, 3.15, 34.62], [-0.05, 0.89, 33.19], [-0.02, 4.27, 33.12], [1.56, 3.14, 33.18], [-0.74, 3.1, 31.51], [0.91, 5.37, 31.59], [1.56, 3.13, 30.26], [-1.68, 2.0, 29.94], [-0.02, 0.86, 29.67], [0.34, 5.24, 28.81], [-3.97, 5.5, 49.44], [-1.7, 5.31, 48.4], [-4.8, 4.32, 48.13], [-3.43, 2.87, 48.4], [-2.48, 7.61, 46.78], [-4.09, 5.33, 46.55], [-3.25, 3.13, 45.12], [-3.23, 6.54, 45.19], [-1.63, 5.41, 45.16], [-4.04, 5.41, 43.66], [-2.43, 7.67, 43.66], [-1.63, 5.41, 42.16], [-4.84, 4.28, 42.16], [-3.23, 3.15, 42.16], [-2.43, 7.67, 40.65], [-4.04, 5.41, 40.65], [-3.23, 3.15, 39.14], [-3.23, 6.54, 39.14], [-1.63, 5.41, 39.14], [-4.04, 5.41, 37.64], [-2.43, 7.67, 37.64], [-1.63, 5.41, 36.13], [-4.84, 4.28, 36.13], [-3.23, 3.15, 36.13], [-2.43, 7.67, 34.62], [-4.04, 5.41, 34.62], [-3.22, 3.14, 33.17], [-3.25, 6.54, 33.15], [-1.63, 5.41, 33.03], [-4.16, 5.44, 31.64], [-2.55, 7.72, 31.56], [-1.65, 5.43, 30.35], [-4.8, 4.28, 30.09], [-3.26, 3.1, 30.46], [-3.63, 5.39, 28.74]], "relaxed_positions_A": [[-1.6, 6.56, 7.03], [-3.2, 5.61, 6.56], [-3.2, 4.53, 8.28], [-4.8, 3.43, 8.3], [-1.6, 6.79, 9.91], [-3.2, 5.66, 9.9], [-3.2, 4.53, 11.5], [-1.6, 7.92, 11.5], [-1.6, 6.79, 13.1], [-3.2, 5.66, 13.1], [-3.2, 4.53, 14.7], [-4.8, 3.4, 14.7], [-1.6, 6.79, 16.31], [-3.2, 5.66, 16.31], [-3.2, 4.53, 17.91], [-4.8, 3.4, 17.91], [-1.6, 6.79, 19.51], [-3.2, 5.66, 19.51], [-3.2, 4.53, 21.11], [-4.8, 3.4, 21.11], [-1.61, 6.79, 22.72], [-3.21, 5.65, 22.71], [-3.21, 4.51, 24.32], [-1.61, 7.92, 24.33], [-1.63, 6.74, 25.91], [-3.21, 5.62, 25.91], [-3.31, 4.58, 27.62], [-1.65, 7.89, 27.52], [-4.8, 6.56, 7.03], [0.0, 1.09, 6.56], [0.0, 0.0, 8.28], [1.6, 3.43, 8.3], [-4.8, 6.79, 9.91], [0.0, 1.13, 9.9], [0.0, 0.0, 11.5], [1.6, 3.4, 11.5], [1.6, 2.26, 13.1], [0.0, 1.13, 13.1], [0.0, 0.0, 14.7], [1.6, 3.4, 14.7], [1.6, 2.26, 16.31], [0.0, 1.13, 16.31], [0.0, 0.0, 17.91], [1.6, 3.4, 17.91], [1.6, 2.26, 19.51], [0.0, 1.13, 19.51], [0.0, 0.0, 21.11], [1.6, 3.4, 21.11], [-4.8, 6.79, 22.68], [-0.0, 1.14, 22.7], [3.19, 4.53, 24.29], [1.6, 3.4, 24.27], [-4.78, 6.75, 25.81], [-0.01, 1.21, 25.88], [-3.22, 8.85, 27.12], [1.61, 3.36, 27.35], [-1.6, 2.03, 7.03], [0.0, 5.61, 6.56], [0.0, 4.53, 8.28], [-1.6, 3.43, 8.3], [-1.6, 2.26, 9.91], [0.0, 5.66, 9.9], [0.0, 4.53, 11.5], [-1.6, 3.4, 11.5], [-1.6, 2.26, 13.1], [0.0, 5.66, 13.1], [0.0, 4.53, 14.7], [-1.6, 3.4, 14.7], [-1.6, 2.26, 16.31], [0.0, 5.66, 16.31], [0.0, 4.53, 17.91], [-1.6, 3.4, 17.91], [-1.6, 2.26, 19.51], [0.0, 5.66, 19.51], [0.0, 4.53, 21.11], [-1.6, 3.4, 21.11], [-1.6, 2.27, 22.72], [-0.0, 5.66, 22.72], [0.01, 4.54, 24.33], [-1.6, 3.41, 24.34], [-1.62, 2.32, 25.98], [0.0, 5.68, 25.94], [0.11, 4.58, 27.56], [-1.57, 3.47, 27.63], [-0.74, 3.2, 49.48], [1.53, 3.01, 48.44], [-1.57, 2.02, 48.17], [-0.2, 0.57, 48.44], [0.75, 5.31, 46.82], [-0.86, 3.03, 46.59], [-0.02, 0.83, 45.16], [-0.0, 4.25, 45.23], [1.6, 3.11, 45.2], [-0.81, 3.11, 43.71], [0.79, 5.38, 43.71], [1.59, 3.11, 42.2], [-1.61, 1.98, 42.2], [-0.01, 0.85, 42.2], [0.79, 5.38, 40.69], [-0.81, 3.11, 40.69], [-0.01, 0.85, 39.19], [-0.01, 4.24, 39.19], [1.59, 3.11, 39.19], [-0.81, 3.11, 37.68], [0.79, 5.38, 37.68], [1.59, 3.11, 36.17], [-1.61, 1.98, 36.17], [-0.01, 0.85, 36.17], [0.79, 5.38, 34.67], [-0.81, 3.11, 34.67], [-0.03, 0.86, 33.17], [0.01, 4.24, 33.14], [1.59, 3.11, 33.28], [-0.72, 3.07, 31.58], [0.92, 5.34, 31.64], [1.59, 3.09, 30.29], [-1.65, 1.98, 29.94], [-0.01, 0.82, 29.8], [0.36, 5.23, 28.83], [-3.95, 5.46, 49.48], [-1.68, 5.28, 48.44], [-4.77, 4.29, 48.17], [-3.4, 2.84, 48.44], [-2.45, 7.58, 46.82], [-4.07, 5.29, 46.59], [-3.22, 3.1, 45.16], [-3.2, 6.51, 45.23], [-1.61, 5.38, 45.2], [-4.01, 5.38, 43.71], [-2.41, 7.64, 43.71], [-1.61, 5.38, 42.2], [-4.81, 4.24, 42.2], [-3.21, 3.11, 42.2], [-2.41, 7.64, 40.69], [-4.01, 5.38, 40.69], [-3.21, 3.11, 39.19], [-3.21, 6.51, 39.19], [-1.61, 5.38, 39.19], [-4.01, 5.38, 37.68], [-2.41, 7.64, 37.68], [-1.61, 5.38, 36.17], [-4.81, 4.24, 36.17], [-3.21, 3.11, 36.17], [-2.41, 7.64, 34.67], [-4.01, 5.38, 34.67], [-3.19, 3.1, 33.17], [-3.22, 6.51, 33.18], [-1.61, 5.38, 33.11], [-4.12, 5.4, 31.69], [-2.51, 7.68, 31.63], [-1.61, 5.38, 30.36], [-4.77, 4.24, 30.12], [-3.23, 3.07, 30.5], [-3.61, 5.38, 28.78]], "largest_force_eV_per_A": 0.074}, "notes_on_the_results": {"warnings": ["In the slab of BaSnO₃, the elements' potentials have shifted from the bulk's by amounts that differ by 0.33 eV, and their mean places its edges.", "BaSnO₃'s bare levels, and so the dipole, are those of its partly filled plane, and may be far from a real surface's. So may the line-up, where the crystals hardly bond.", "In r²SCAN's narrower gaps the two crystals' bands overlap, so charge that passes between them may make the offsets too small.", "The joined cell has rearranged, moving an atom of O in BaSnO₃ by 2.4 Å, and another search could end elsewhere."]}, "run_times": ["structure search with the learned potential PET-MAD and D3 (154 atoms): 771 s on 16 vCPUs (AMD EPYC).", "r²SCAN+rVV10 potentials and edges of a bulk crystal in our DFT code, 2 runs (2 to 5 atoms): 6 to 8 s each on 16 vCPUs (AMD EPYC, Intel Xeon).", "HSE06 band edges of a bulk crystal in our DFT code, 2 runs (2 to 5 atoms): 6 to 7 s each on 16 vCPUs (AMD EPYC, Intel Xeon).", "r²SCAN+rVV10 relaxation of a slab in our DFT code, 3 runs (70 to 154 atoms): 40 to 679 s each on 16 vCPUs (AMD EPYC, Intel Xeon).", "r²SCAN+rVV10 single point of a slab in our DFT code, 3 runs (70 to 154 atoms): 29 to 157 s each on 16 vCPUs (AMD EPYC, Intel Xeon)."]}